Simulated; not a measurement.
{"what": "One Ar atom of 50 eV hits bare Si(100), with buckled dimers (p(2×2)), at 75° from the normal, as an ion from a plasma would", "aimed_at": "point 1 of an evenly scattered sequence, travelling at 198° from the x axis", "series": "Other records change one of the energy, the projectile, the angle, the aim and the surface.", "method": "Born–Oppenheimer dynamics on r²SCAN forces from plane-wave PAW DFT in VASP, at a cutoff of 400 eV, with the PAW files Si_GW, H_GW and Ar_GW, the Γ point, Gaussian smearing of 0.08 eV and no dipole correction. Our script moved the atoms by velocity Verlet, with a varying time step. The slab was relaxed in r²SCAN, to forces of 0.04 eV/Å, and starts at rest, with no thermal or zero-point motion. The Ar arrives as a neutral atom with 50 eV far from the surface, and stands for an ion that has been neutralised on its way in. The atoms at the slab's back are on weak springs, with friction and a mass of at least 16 daltons, so that they take up the shock as a deep solid would. Atoms over 6.1 Å to the side of the first contact have a weaker friction, which takes up what would have spread sideways, unless the projectile has touched them or they're off their sites. Spin-polarised states are tried as atoms come loose. They're also tried every 70 steps while a bond is broken. If a trial's state is lower, and the atom or group that gains the moment is loose, that gets the difference back as motion, having been pulled back by too high a state. Otherwise the difference is lost. Whatever comes clear of the slab is taken out of the cell, and its energy is corrected for the rest of its way by calculating it and the slab apart. The run ends 60 fs after the last atom had 1 eV or was on its way out, or at a limit of time or steps. It goes on for up to 510 fs after the hardest collision while a halogen, or a projectile heavier than He, is driven in and most of the energy is potential, since it may then rebound. If a bond has changed, an atom other than H is over 2 Å from its place, or the slab has gained or lost an atom, it's then relaxed with its back held, which is a sudden quench.", "surface": "The slab was cut from the bulk crystal, with 7 atomic layers and an H-capped back. The lowest 2 layers and their H are held. The p(2×2) buckling stands in for the real face's closely related c(4×2). For this impact it was repeated sideways, to 2 times the area and thickened by 2.7 Å of its crystal. The cell is Si₁₄₄H₃₂, over 236 Å², and 11.9 Å thick. Here only 64 atoms count as its back, and the rest are free.", "known_errors": "This is one trajectory, and no yield or mean. The first collision changes smoothly with the aim and the energy, but what leaves and what damage stays can change wholly with a shift of a few tenths of an Å, as a real surface's vibrations would bring. The surface is undamaged, where one under a plasma is soon disordered. The electrons stay in their ground state, so an ion's neutralisation energy and any heating of the electrons are left out. The usual cells' sizes and frictions were tested with the learned potential NEP89 and a ZBL repulsion, on 780 impacts of Ar at 25 to 75 eV on 13 surfaces, against cells of about 800 to 1,500 atoms, which for the amorphous ones were wider but no deeper. The projectile's fate was the same in 97%, and the energy that it kept differed by a mean 0.4% of the impact's. Where either cell lost an atom off its top, both lost as many in about 70%. The counts of broken bonds differed by 28% of their mean. This sort of impact hasn't been checked against measurements.", "depths": "Depths count down from the host's top, which is the highest atom of its own elements in the slab at rest, outside any loose molecule, and are negative above that. Bonds are judged by distance.", "first_atoms_near_the_line_of_flight_in_r²SCAN": [{"atom": "Si", "depth_Å": 0.0, "off_the_line_by_Å": 1.56, "bonded_to": "3 Si", "its_shortest_bond_Å": 2.32}, {"atom": "Si", "depth_Å": 0.7, "off_the_line_by_Å": 1.55, "bonded_to": "3 Si", "its_shortest_bond_Å": 2.32}, {"atom": "Si", "depth_Å": 0.01, "off_the_line_by_Å": 1.07, "bonded_to": "3 Si", "its_shortest_bond_Å": 2.32}, {"atom": "Si", "depth_Å": 1.45, "off_the_line_by_Å": 1.38, "bonded_to": "4 Si", "its_shortest_bond_Å": 2.33}], "outcome_in_r²SCAN": "The Ar is reflected, and keeps 43.87 eV (87.7% of its energy). Nothing else leaves within 198 fs. Once relaxed, the slab's remaining atoms are within 0.9 Å of their places, and no bond between them is broken or new.", "the_trajectory_in_r²SCAN": {"fs": 198, "steps": 177, "the_projectile's_greatest_depth_Å": -1.37, "its_closest_approaches_Å": {"Si": 1.79}, "what_came_clear": [{"what": "Ar", "through": "the top", "clear_after_fs": 136, "kinetic_energy_far_away_eV": 43.87, "degrees_from_the_normal": 77, "turned_by_degrees": 29, "cost_of_the_rest_of_its_way_when_taken_out_eV": 0.01}], "greatest_kinetic_energy_of_one_of_the_slab's_atoms_eV": {"Si": {"in_the_trajectory": 3.11, "from_a_head-on_collision_of_two_free_atoms": 48.48}}, "where_the_energy_is_at_the_end_eV": {"the_motion_of_all_that_left": 43.87, "the_motion_of_all_that_stayed": 2.89, "potential_energy": 2.78, "taken_up_by_friction": 0.74, "lost_by_the_total's_error": -0.28}, "some_steps": {"columns": ["fs", "the projectile's depth, Å", "its kinetic energy, eV", "its nearest atom, Å", "the slab's kinetic energy, eV", "the potential energy, eV"], "rows": [[0.8, -3.05, 50.0, "Si 3.85", 0.0, 0.0], [5.0, -2.89, 50.01, "Si 3.78", 0.0, 0.0], [9.2, -2.72, 50.02, "Si 3.83", 0.0, -0.01], [13.4, -2.55, 50.06, "Si 3.98", 0.0, -0.03], [17.6, -2.38, 50.08, "Si 4.00", 0.0, -0.04], [21.7, -2.21, 50.03, "Si 3.41", 0.0, 0.03], [25.9, -2.05, 49.7, "Si 2.85", 0.0, 0.39], [30.1, -1.88, 48.62, "Si 2.34", 0.03, 1.47], [38.8, -1.6, 44.77, "Si 1.79", 1.16, 4.23], [52.0, -1.41, 45.13, "Si 2.85", 3.53, 1.52], [79.2, -1.62, 43.25, "Si 2.75", 4.13, 2.86], [106.1, -2.37, 43.81, "Si 3.30", 2.36, 4.0], [132.9, -3.22, 43.87, "Si 3.83", 2.64, 3.5], [173.7, null, null, null, 2.63, 3.27]]}}, "the_hardest_collision": {"about": "The step with the greatest force on the projectile, before anything had left. Its potential energy counts from the slab at rest and the projectile far away, and is a single point in each method on r²SCAN's structures. ", "fs": 38.8, "depth_Å": -1.6, "nearest_atom": "Si", "distance_Å": 1.79, "r²SCAN_force_eV_per_Å": 11.1, "the_projectile's_kinetic_energy_eV": 44.77, "potential_energy_eV": {"r²SCAN": 4.23, "r²SCAN+rVV10": 4.11, "PBEsol": 3.82, "RPBE": 4.54}, "the_methods'_spread": "0.72 eV, which is 1% of the impact's energy"}, "afterwards": {"about": "The slab was relaxed in r²SCAN to forces of 0.04 eV/Å, which can leave a few tenths of an eV of strain. The lasting energy is that of this slab, and of each atom or group that was taken out, relaxed and at rest, over the untouched slab's and the free projectile's. The other methods' are single points on r²SCAN's structures. One k-point couples the damage to its periodic images, so each method's value includes +0.23 eV, by which a shifted 2×2 mesh changes r²SCAN's on the same structures.", "lasting_energy_eV (negative is downhill)": {"r²SCAN": 0.2, "r²SCAN+rVV10": 0.18, "PBEsol": 0.08, "RPBE": 0.36}, "methods_on_its_sign": "too near zero to tell"}, "starting_structure": {"about": "36 atoms at and beneath the first contact, relaxed in r²SCAN. All places are in Cartesian Å, with x and y from the aim, and z from the host's top. The line of flight crosses x = y = 0 at z = 1.99.", "cell": [[10.872, 10.872, 0.0], [-10.872, 10.872, 0.0], [0.0, 0.0, 25.9]], "r²SCAN_gap_on_these_k-points_eV": 0.43, "atoms": ["Si -1.78 -0.08 0.00", "Si 3.65 5.36 0.00", "Si -0.88 4.45 -0.01", "Si 4.55 -0.98 -0.01", "Si -6.32 -0.98 -0.01", "Si -0.88 -6.42 -0.01", "Si -4.76 -2.54 -0.70", "Si 0.69 2.89 -0.71", "Si 2.09 -3.95 -0.71", "Si -3.34 1.48 -0.71", "Si -0.12 0.83 -1.43", "Si -2.70 -1.73 -1.43", "Si 2.74 3.70 -1.44", "Si 2.91 -1.90 -1.45", "Si -2.53 3.54 -1.45", "Si 0.04 -4.76 -1.45", "Si -5.40 0.67 -1.45", "Si 5.47 0.67 -1.45", "Si 0.04 6.11 -1.45", "Si -1.33 -3.25 -2.67", "Si 1.39 -0.53 -2.67", "Si 4.11 2.19 -2.68", "Si -1.32 2.18 -2.98", "Si -4.04 -0.53 -2.98", "Si 1.39 4.90 -2.98", "Si 4.11 -3.25 -2.98", "Si 0.05 -1.92 -4.08", "Si 2.73 0.85 -4.08", "Si -2.71 -4.59 -4.08", "Si -2.66 0.81 -4.31", "Si 0.01 3.57 -4.31", "Si -1.27 -0.59 -5.55", "Si 1.41 2.17 -5.55", "Si 1.37 -3.23 -5.55", "Si 4.05 -0.48 -5.55", "Si 0.05 0.81 -6.90"]}, "run_times": ["r²SCAN relaxation in VASP (176 atoms): 1,310 s on 32 vCPUs (Intel Xeon).", "single points of a free atom or molecule in VASP, in several spin states (r²SCAN) (1 atoms): 32 s on 16 vCPUs (AMD EPYC).", "a leg of a r²SCAN trajectory in VASP, 3 runs (177 atoms): 6,258 to 7,395 s each on 32 vCPUs (AMD EPYC).", "r²SCAN relaxation in VASP, after an impact (176 atoms): 1,752 s on 32 vCPUs (AMD EPYC).", "single points in VASP (r²SCAN, r²SCAN+rVV10, PBEsol, RPBE), 3 runs (176 to 177 atoms): 286 to 409 s each on 32 vCPUs (AMD EPYC, Intel Xeon).", "single points of a free atom or molecule in VASP, in several spin states (r²SCAN, r²SCAN+rVV10, PBEsol, RPBE) (1 atoms): 54 s on 16 vCPUs (AMD EPYC).", "single point in VASP (r²SCAN), 2 runs (176 atoms): 540 to 557 s each on 32 vCPUs (AMD EPYC, Intel Xeon).", "r²SCAN single point in VASP, with Bader's charges by critic2 (176 atoms): 283 s on 32 vCPUs (AMD EPYC)."]}